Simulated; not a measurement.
{"material": "Fm-3m ZrO₂(110) on P2₁/c La₂SiO₅(10-1)", "family": "junctions of semiconductors and insulators", "design": {"substrate": "La2SiO5", "film": "ZrO2 Fm-3m", "fit": 1}, "method": "One abrupt interface between two stoichiometric slabs in vacuum, at 0 K, with the film strained to the substrate. Indices are on the axes of each space group's standard setting. Each crystal was relaxed beforehand in r²SCAN+rVV10 in VASP. The learned potential PET-MAD ranked its faces and endings, and with D3 chose the arrangement, and but for magnetic metals and some other magnets set the film's thinning and inner displacements and each slab's far face, which DFT holds as they are. r²SCAN+rVV10 in our DFT code (PAW, 480 eV, dipole correction) relaxed up to 6 Å on each side of the interface, and the same atoms of each slab alone, for up to three pairs of endings. The values are those of the pair with the highest work of separation less the cost of its two cuts, which is the potential's less what the bare slabs gain in DFT. Band edges are those of the unstrained bulk crystals in HSE06, plus any spin–orbit shift from r²SCAN in VASP, lined up by the atoms' potentials in each slab's middle, and followed to the interface along any field there.", "check_against_measurements": {"summary": "The valence offsets were compared with published measurements on 103 pairs, whatever face was measured, and the conduction offsets on 40, many of them derived from measured gaps. They were 0.91 and 0.93 eV off (root mean square). Half of the valence offsets were within 0.38 eV, but 19 missed by over 1 eV, and the worst by 3.9 eV. Sorted afterwards, those with a face that is said to be made neutral by a partly filled plane, or with a warning of a field, did no better than predicting no change, and those with a gap of over 6 eV were about 1.2 eV off. The work and the dipole are unchecked. About a fifth of the library was added after this comparison: most of its magnets, ordered alloys and semimetals, every crystal of over 24 atoms, and those with Pr, Nd or a noble gas.", "properties": {"valence offset": {"bar": "missed, with a mean error in a change of 0.92 eV, against a bar of 0.35 and 1.76 for predicting no change", "least_change_taken_as_resolved": "0.95 eV"}, "conduction offset": {"bar": "missed, with a mean error in a change of 0.70 eV, against a bar of 0.35 and 1.42 for predicting no change", "least_change_taken_as_resolved": "0.95 eV"}}}, "known_limit": "Our DFT code often warns that a k-mesh, which is shifted off Γ, lacks the crystal's symmetry. For 107 bulk crystals with that warning, the HSE06 gaps were within 0.1 eV of VASP's. Its effect on the slabs is untested.", "warnings": ["Only those faces of La₂SiO₅ that have small cells were tried, so it may have one of lower energy.", "Nothing tests how far the two crystals would react in time, or whether this interface could be grown. Other faces, endings or oxygen contents can give very different values."], "caution": "Some of these results are doubtful; see the notes after them.", "substrate": {"formula": "La2SiO5", "space_group": "P2_1/c", "lattice_lengths_A": [9.279, 7.502, 7.012], "face": "(10-1)", "cells_in_the_ending": 1, "outer_planes_before_relaxing": "O₂, O₃ at 0.4 Å, La₂Si at 1.0 Å, La₂Si at 1.3 Å", "on_the_relaxed_bare_face": "each element's outermost atom lies at a depth of 0.0 Å for O, 0.9 Å for La and 1.0 Å for Si", "hse06_gap_eV": 6.24, "r2scan_rvv10_gap_without_spin_orbit_coupling_eV": 5.07, "spin_orbit_coupling_included": true, "bare_ionisation_energy_eV": 6.96, "bare_electron_affinity_eV": 0.72}, "film": {"formula": "ZrO2", "space_group": "Fm-3m", "lattice_lengths_A": [5.081, 5.081, 5.081], "face": "(110)", "cells_in_the_ending": 1, "outer_planes_before_relaxing": "ZrO₂, ZrO₂ at 1.8 Å", "on_the_relaxed_bare_face": "each element's outermost atom lies at a depth of 0.0 Å for O and 0.4 Å for Zr", "note": "The lattice lengths are the unstrained crystal's, and the bare levels the strained film's.", "hse06_gap_eV": 5.0, "r2scan_rvv10_gap_without_spin_orbit_coupling_eV": 3.89, "spin_orbit_coupling_included": true, "bare_ionisation_energy_eV": 6.17, "bare_electron_affinity_eV": 1.18}, "fit": "4 cells of ZrO₂(110) on 1 of La₂SiO₅(10-1), with [1-10] along [010], in 72.6 Å² and 228 atoms; the film is strained by +4.4% and −4.7% in the plane and −0.6% along its normal", "values": {"valence_offset_eV": 0.5, "conduction_offset_eV": -0.75, "work_of_separation_J_per_m2": 1.93, "shortest_distance_across_A": 2.03, "interface_dipole_eV": -0.29, "alignment": "straddling (type I), with the lower conduction edge in ZrO₂ and the higher valence edge in ZrO₂"}, "standard_errors": {}, "definitions": {"valence_offset_eV": "The film's valence edge less the substrate's.", "conduction_offset_eV": "The film's conduction edge less the substrate's.", "work_of_separation_J_per_m2": "The energy to part the interface into two relaxed slabs, with the film still strained.", "shortest_distance_across_A": "The shortest distance between an atom of the substrate and one of the film.", "interface_dipole_eV": "How far joining raises the film's levels against the substrate's, from where a common vacuum level puts them."}, "search": ["the learned potential PET-MAD, with D3's dispersion, relaxed 32 placings, and has a work of separation of 2.05 J/m² for this one", "La₂SiO₅ ends, before relaxing and in one cell of its face, in O₂, O₃ at 0.4 Å, La₂Si at 1.0 Å, La₂Si at 1.3 Å", "ZrO₂ ends, before relaxing and in one cell of its face, in ZrO₂, ZrO₂ at 1.8 Å"], "other_endings": [], "bonding": "shortest distance across 2.03 Å (Zr–O, the film's atom first); contacts within 1.17 times their covalent radii and 0.7 Å of both atoms' shortest: Zr–O 5.5 per nm² at 2.03–2.26 Å, O–La 6.9 per nm² at 2.20–2.67 Å", "structure": {"cell_A": [[7.502, 0.0, 0.0], [0.0, 9.682, 0.0], [0.0, 0.0, 51.2]], "symbols": "O O O O O La La Si Si La La O O O O O O O O O O La La Si Si La La O O O O O O O O O O La La Si Si La La O O O O O O O O O O La La Si Si La La O O O O O O O O O O La La Si Si La La O O O O O O O O O O La La Si Si La La O O O O O Zr O O Zr O O Zr O O Zr O O Zr O O Zr O O Zr O O Zr O O Zr O O Zr O O Zr O O Zr O O Zr O O Zr O O Zr O O Zr O O Zr O O Zr O O Zr O O Zr O O Zr O O Zr O O Zr O O Zr O O Zr O O Zr O O Zr O O Zr O O Zr O O Zr O O Zr O O Zr O O Zr O O Zr O O Zr O O Zr O O Zr O O Zr O O Zr O O Zr O O Zr O O Zr O O Zr O O Zr O O", "substrate_atoms": 96, "positions_from_the_learned_potential_A": [[0.63, 5.78, 6.69], [3.93, 2.33, 6.97], [2.77, 9.48, 7.12], [5.67, 4.46, 7.25], [6.58, 9.47, 7.35], [2.7, 4.43, 7.53], [0.91, 8.07, 7.61], [6.99, 5.23, 7.73], [3.11, 1.22, 7.83], [4.74, 8.19, 8.03], [6.19, 2.09, 8.01], [2.89, 6.65, 8.31], [1.83, 2.0, 8.43], [6.57, 6.59, 8.59], [0.35, 4.16, 8.64], [4.26, 0.77, 8.95], [3.22, 4.27, 9.82], [7.19, 0.87, 10.12], [0.99, 8.15, 10.11], [5.61, 2.99, 10.28], [4.7, 7.98, 10.37], [1.1, 2.95, 10.63], [2.81, 6.58, 10.76], [4.33, 3.73, 10.91], [0.56, 9.49, 10.98], [6.57, 6.62, 11.12], [4.9, 0.58, 11.25], [0.97, 5.25, 11.52], [1.84, 0.55, 11.61], [4.74, 5.08, 11.74], [3.47, 2.67, 11.81], [6.97, 8.92, 12.07], [0.53, 2.81, 13.01], [4.03, 9.06, 13.26], [2.76, 6.65, 13.33], [5.65, 1.49, 13.47], [6.55, 6.49, 13.55], [2.6, 1.5, 13.84], [0.94, 5.1, 13.95], [6.92, 2.26, 14.09], [3.17, 8.0, 14.17], [4.69, 5.16, 14.31], [6.35, 8.77, 14.42], [2.8, 3.77, 14.71], [1.89, 8.77, 14.79], [6.51, 3.61, 14.92], [0.28, 1.21, 14.99], [4.28, 7.45, 15.25], [3.22, 1.35, 16.19], [7.22, 7.59, 16.45], [0.99, 5.19, 16.52], [5.61, 0.03, 16.65], [4.7, 5.03, 16.74], [1.15, 0.03, 17.02], [2.82, 3.64, 17.14], [4.34, 0.79, 17.27], [0.58, 6.54, 17.36], [6.57, 3.7, 17.49], [4.91, 7.3, 17.6], [0.95, 2.31, 17.89], [1.86, 7.31, 17.97], [4.74, 2.14, 18.11], [3.47, 9.42, 18.18], [6.97, 5.98, 18.44], [0.53, 9.56, 19.37], [4.08, 6.08, 19.65], [2.81, 3.67, 19.66], [5.63, 8.28, 19.81], [6.54, 3.53, 19.89], [2.57, 8.23, 20.25], [0.95, 2.14, 20.35], [6.89, 9.05, 20.46], [3.18, 5.02, 20.53], [4.67, 2.15, 20.58], [6.38, 5.79, 20.76], [2.86, 0.83, 21.17], [1.86, 5.79, 21.02], [6.48, 0.74, 21.25], [0.27, 7.99, 21.34], [4.28, 4.41, 21.62], [3.01, 7.96, 22.61], [7.16, 4.64, 22.82], [1.04, 2.28, 22.81], [5.52, 6.9, 22.82], [4.34, 2.4, 24.67], [1.04, 6.8, 23.39], [2.55, 0.77, 23.93], [4.39, 7.84, 23.45], [0.81, 3.72, 23.54], [6.42, 0.98, 24.57], [4.72, 4.76, 24.06], [0.69, 9.07, 24.63], [2.17, 4.55, 23.73], [4.71, 9.38, 23.77], [3.99, 7.07, 24.85], [0.05, 3.2, 24.9], [4.22, 7.68, 44.28], [6.09, 6.52, 44.5], [6.09, 4.02, 44.51], [6.09, 5.26, 42.85], [4.22, 4.07, 42.71], [4.22, 6.45, 42.7], [4.21, 7.68, 40.86], [6.09, 6.49, 40.93], [6.09, 4.04, 40.93], [6.09, 5.26, 39.16], [4.21, 4.07, 39.17], [4.22, 6.46, 39.16], [4.22, 7.68, 37.38], [6.09, 6.49, 37.38], [6.09, 4.04, 37.38], [6.09, 5.26, 35.59], [4.21, 4.07, 35.59], [4.22, 6.46, 35.59], [4.22, 7.68, 33.81], [6.09, 6.49, 33.81], [6.09, 4.04, 33.81], [6.09, 5.26, 32.02], [4.21, 4.07, 32.02], [4.22, 6.46, 32.02], [4.22, 7.69, 30.27], [6.02, 6.46, 30.07], [6.13, 4.02, 30.32], [5.87, 5.24, 28.35], [4.22, 4.09, 28.65], [3.9, 6.54, 28.29], [4.37, 7.83, 26.78], [6.15, 6.88, 27.21], [5.21, 4.56, 26.33], [4.22, 2.84, 44.28], [6.09, 1.68, 44.5], [6.09, 8.86, 44.51], [6.09, 0.42, 42.85], [4.22, 8.91, 42.71], [4.22, 1.61, 42.7], [4.21, 2.84, 40.86], [6.09, 1.65, 40.93], [6.09, 8.88, 40.93], [6.09, 0.42, 39.16], [4.21, 8.91, 39.17], [4.22, 1.62, 39.16], [4.22, 2.84, 37.38], [6.09, 1.65, 37.38], [6.09, 8.88, 37.38], [6.09, 0.42, 35.59], [4.21, 8.91, 35.59], [4.22, 1.62, 35.59], [4.22, 2.84, 33.81], [6.09, 1.65, 33.81], [6.09, 8.88, 33.81], [6.09, 0.42, 32.02], [4.21, 8.91, 32.02], [4.22, 1.62, 32.02], [4.16, 2.81, 30.28], [6.02, 1.64, 30.14], [6.13, 8.85, 30.35], [6.07, 0.54, 28.38], [4.4, 9.0, 28.55], [4.0, 1.66, 28.33], [4.07, 2.91, 26.71], [6.19, 2.04, 26.9], [5.94, 9.18, 26.37], [0.47, 7.68, 44.28], [2.34, 6.52, 44.5], [2.34, 4.02, 44.51], [2.34, 5.26, 42.85], [0.47, 4.07, 42.71], [0.46, 6.45, 42.7], [0.46, 7.68, 40.86], [2.34, 6.49, 40.93], [2.34, 4.04, 40.93], [2.34, 5.26, 39.16], [0.46, 4.07, 39.17], [0.46, 6.46, 39.16], [0.46, 7.68, 37.38], [2.34, 6.49, 37.38], [2.34, 4.04, 37.38], [2.34, 5.26, 35.59], [0.46, 4.07, 35.59], [0.46, 6.46, 35.59], [0.46, 7.68, 33.81], [2.34, 6.49, 33.81], [2.34, 4.04, 33.81], [2.34, 5.26, 32.02], [0.46, 4.07, 32.02], [0.46, 6.46, 32.02], [0.42, 7.72, 30.2], [2.42, 6.49, 30.38], [2.19, 4.03, 30.19], [2.26, 5.31, 28.58], [0.22, 4.29, 28.34], [0.92, 6.77, 28.38], [0.38, 7.91, 26.57], [0.69, 6.36, 25.5], [2.39, 4.19, 26.81], [0.47, 2.84, 44.28], [2.34, 1.68, 44.5], [2.34, 8.86, 44.51], [2.34, 0.42, 42.85], [0.47, 8.91, 42.71], [0.46, 1.61, 42.7], [0.46, 2.84, 40.86], [2.34, 1.65, 40.93], [2.34, 8.88, 40.93], [2.34, 0.42, 39.16], [0.46, 8.91, 39.17], [0.46, 1.62, 39.16], [0.46, 2.84, 37.38], [2.34, 1.65, 37.38], [2.34, 8.88, 37.38], [2.34, 0.42, 35.59], [0.46, 8.91, 35.59], [0.46, 1.62, 35.59], [0.46, 2.84, 33.81], [2.34, 1.65, 33.81], [2.34, 8.88, 33.81], [2.34, 0.42, 32.02], [0.46, 8.91, 32.02], [0.46, 1.62, 32.02], [0.39, 2.87, 30.31], [2.42, 1.62, 30.33], [2.29, 8.86, 30.12], [2.32, 0.39, 28.42], [0.27, 9.12, 28.41], [0.74, 1.81, 28.52], [0.7, 2.99, 26.82], [2.2, 1.64, 26.32], [2.43, 8.65, 26.86]], "relaxed_positions_A": [[0.63, 5.78, 6.69], [3.93, 2.33, 6.97], [2.77, 9.48, 7.12], [5.67, 4.46, 7.25], [6.58, 9.47, 7.35], [2.7, 4.43, 7.53], [0.91, 8.07, 7.61], [6.99, 5.23, 7.73], [3.11, 1.22, 7.83], [4.74, 8.19, 8.03], [6.19, 2.09, 8.01], [2.89, 6.65, 8.31], [1.83, 2.0, 8.43], [6.57, 6.59, 8.59], [0.35, 4.16, 8.64], [4.26, 0.77, 8.95], [3.22, 4.27, 9.82], [7.19, 0.87, 10.12], [0.99, 8.15, 10.11], [5.61, 2.99, 10.28], [4.7, 7.98, 10.37], [1.1, 2.95, 10.63], [2.81, 6.58, 10.76], [4.33, 3.73, 10.91], [0.56, 9.49, 10.98], [6.57, 6.62, 11.12], [4.9, 0.58, 11.25], [0.97, 5.25, 11.52], [1.84, 0.55, 11.61], [4.74, 5.08, 11.74], [3.47, 2.67, 11.81], [6.97, 8.92, 12.07], [0.53, 2.81, 13.01], [4.03, 9.06, 13.26], [2.76, 6.65, 13.33], [5.65, 1.49, 13.47], [6.55, 6.49, 13.55], [2.6, 1.5, 13.84], [0.94, 5.1, 13.95], [6.92, 2.26, 14.09], [3.17, 8.0, 14.17], [4.69, 5.16, 14.31], [6.35, 8.77, 14.42], [2.8, 3.77, 14.71], [1.89, 8.77, 14.79], [6.51, 3.61, 14.92], [0.28, 1.21, 14.99], [4.28, 7.45, 15.25], [3.22, 1.35, 16.19], [7.22, 7.59, 16.45], [0.99, 5.19, 16.52], [5.61, 0.03, 16.65], [4.7, 5.03, 16.74], [1.15, 0.03, 17.02], [2.82, 3.64, 17.14], [4.34, 0.79, 17.27], [0.58, 6.54, 17.36], [6.57, 3.7, 17.49], [4.91, 7.3, 17.6], [0.95, 2.31, 17.89], [1.86, 7.31, 17.97], [4.74, 2.14, 18.11], [3.47, 9.42, 18.18], [6.97, 5.98, 18.44], [0.53, 9.56, 19.37], [4.07, 6.08, 19.67], [2.79, 3.67, 19.68], [5.62, 8.28, 19.83], [6.55, 3.53, 19.9], [2.57, 8.22, 20.24], [0.94, 2.13, 20.35], [6.89, 9.04, 20.47], [3.17, 5.02, 20.54], [4.68, 2.15, 20.55], [6.37, 5.8, 20.75], [2.86, 0.85, 21.23], [1.86, 5.8, 21.04], [6.48, 0.74, 21.26], [0.27, 7.98, 21.34], [4.28, 4.4, 21.63], [3.01, 7.98, 22.63], [7.16, 4.66, 22.84], [1.0, 2.27, 22.84], [5.53, 6.88, 22.83], [4.36, 2.4, 24.66], [1.05, 6.8, 23.38], [2.58, 0.77, 23.86], [4.4, 7.83, 23.46], [0.8, 3.73, 23.56], [6.45, 0.99, 24.55], [4.73, 4.76, 24.05], [0.71, 9.07, 24.64], [2.18, 4.54, 23.74], [4.74, 9.37, 23.78], [4.0, 7.06, 24.87], [0.04, 3.22, 24.93], [4.22, 7.69, 44.29], [6.09, 6.52, 44.51], [6.1, 4.02, 44.52], [6.1, 5.26, 42.86], [4.22, 4.07, 42.71], [4.22, 6.45, 42.71], [4.22, 7.68, 40.87], [6.1, 6.49, 40.94], [6.1, 4.04, 40.94], [6.1, 5.27, 39.17], [4.22, 4.07, 39.17], [4.22, 6.46, 39.17], [4.22, 7.69, 37.39], [6.1, 6.49, 37.39], [6.1, 4.04, 37.39], [6.1, 5.27, 35.6], [4.22, 4.07, 35.6], [4.22, 6.46, 35.6], [4.22, 7.69, 33.82], [6.1, 6.49, 33.82], [6.1, 4.04, 33.82], [6.1, 5.27, 32.03], [4.22, 4.07, 32.03], [4.22, 6.46, 32.03], [4.23, 7.69, 30.26], [6.03, 6.46, 30.08], [6.13, 4.01, 30.34], [5.89, 5.26, 28.34], [4.24, 4.1, 28.66], [3.92, 6.54, 28.3], [4.39, 7.84, 26.78], [6.16, 6.9, 27.21], [5.22, 4.56, 26.34], [4.22, 2.84, 44.29], [6.09, 1.68, 44.51], [6.1, 8.86, 44.52], [6.1, 0.42, 42.86], [4.22, 8.92, 42.71], [4.22, 1.61, 42.71], [4.22, 2.84, 40.87], [6.1, 1.65, 40.94], [6.1, 8.88, 40.94], [6.1, 0.42, 39.17], [4.22, 8.91, 39.17], [4.22, 1.62, 39.17], [4.22, 2.85, 37.39], [6.1, 1.65, 37.39], [6.1, 8.88, 37.39], [6.1, 0.42, 35.6], [4.22, 8.91, 35.6], [4.22, 1.62, 35.6], [4.22, 2.85, 33.82], [6.1, 1.65, 33.82], [6.1, 8.88, 33.82], [6.1, 0.42, 32.03], [4.22, 8.91, 32.03], [4.22, 1.62, 32.03], [4.17, 2.81, 30.28], [6.03, 1.64, 30.15], [6.14, 8.85, 30.36], [6.09, 0.56, 28.38], [4.41, 9.01, 28.56], [4.02, 1.67, 28.35], [4.09, 2.91, 26.72], [6.2, 2.05, 26.91], [5.95, 9.2, 26.38], [0.47, 7.69, 44.29], [2.34, 6.52, 44.51], [2.35, 4.02, 44.52], [2.35, 5.26, 42.86], [0.47, 4.07, 42.71], [0.47, 6.45, 42.71], [0.47, 7.68, 40.87], [2.35, 6.49, 40.94], [2.35, 4.04, 40.94], [2.35, 5.27, 39.17], [0.47, 4.07, 39.17], [0.47, 6.46, 39.17], [0.47, 7.69, 37.39], [2.35, 6.49, 37.39], [2.35, 4.04, 37.39], [2.35, 5.27, 35.6], [0.47, 4.07, 35.6], [0.47, 6.46, 35.6], [0.47, 7.69, 33.82], [2.35, 6.49, 33.82], [2.35, 4.04, 33.82], [2.35, 5.27, 32.03], [0.47, 4.07, 32.03], [0.47, 6.46, 32.03], [0.44, 7.73, 30.2], [2.43, 6.48, 30.39], [2.21, 4.02, 30.2], [2.28, 5.3, 28.58], [0.24, 4.28, 28.36], [0.93, 6.77, 28.39], [0.39, 7.93, 26.56], [0.67, 6.37, 25.51], [2.41, 4.19, 26.83], [0.47, 2.84, 44.29], [2.34, 1.68, 44.51], [2.35, 8.86, 44.52], [2.35, 0.42, 42.86], [0.47, 8.92, 42.71], [0.47, 1.61, 42.71], [0.47, 2.84, 40.87], [2.35, 1.65, 40.94], [2.35, 8.88, 40.94], [2.35, 0.42, 39.17], [0.47, 8.91, 39.17], [0.47, 1.62, 39.17], [0.47, 2.85, 37.39], [2.35, 1.65, 37.39], [2.35, 8.88, 37.39], [2.35, 0.42, 35.6], [0.47, 8.91, 35.6], [0.47, 1.62, 35.6], [0.47, 2.85, 33.82], [2.35, 1.65, 33.82], [2.35, 8.88, 33.82], [2.35, 0.42, 32.03], [0.47, 8.91, 32.03], [0.47, 1.62, 32.03], [0.39, 2.88, 30.31], [2.42, 1.62, 30.34], [2.3, 8.86, 30.13], [2.33, 0.39, 28.42], [0.29, 9.12, 28.42], [0.73, 1.8, 28.53], [0.72, 2.99, 26.83], [2.21, 1.64, 26.35], [2.44, 8.64, 26.87]], "largest_force_eV_per_A": 0.065}, "notes_on_the_results": {"warnings": ["The joined cell has rearranged, moving an atom of O in La₂SiO₅ by 1.6 Å and an atom of O in ZrO₂ by 2.0 Å, and another search could end elsewhere.", "The crystals have begun to react or mix, and the values include that. These atoms have lost at least half of their shortest bonds to their own crystal, and are bonded to the other: 1 O of ZrO₂ (from Zr to La)."]}, "run_times": ["structure search with the learned potential PET-MAD and D3 (228 atoms): 514 s on 16 vCPUs (Intel Xeon).", "r²SCAN+rVV10 potentials and edges of a bulk crystal in our DFT code, 2 runs (3 to 32 atoms): 3 to 19 s each on 16 vCPUs (AMD EPYC, Intel Xeon).", "HSE06 band edges of a bulk crystal in our DFT code (32 atoms): 12 s on 60 vCPUs (AMD EPYC).", "HSE06 band edges of a bulk crystal in our DFT code (3 atoms): 7 s on 16 vCPUs (Intel Xeon).", "r²SCAN+rVV10 relaxation of a slab in our DFT code, 3 runs (96 to 228 atoms): 89 to 397 s each on 16 vCPUs (AMD EPYC).", "r²SCAN+rVV10 single point of a slab in our DFT code, 3 runs (96 to 228 atoms): 56 to 203 s each on 16 vCPUs (AMD EPYC, Intel Xeon)."]}